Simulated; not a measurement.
{"reaction": "Sc(acac)3 + BH3 → ScH(acac)2 + BH2OC(CH3)(CHC(CH3)(O))", "what": "Exchange of ligands in the gas: acac on Sc changes places with H on the B of BH3.", "abbreviations": {"acac": "acetylacetonate, C5H7O2"}, "about": "One reaction of two uncharged molecules in the gas. The first is a precursor for atomic layer or chemical vapour deposition, a fragment of one or the product of its earlier exchanges, and the other a co-reactant, etchant, by-product or radical that it may meet. Such reactions run where doses overlap, and are only analogues of those on a surface. The reaction was listed by rule, so the same pair may react faster in another way, and its molecules may never have been made. Each is taken as a monomer, though some, such as BH3 and many of Al's, dimerise. Formulas show which atoms are joined, and no multiple bonds.", "method": {"program": "PySCF 2.15.1, in Gaussian basis sets with density fitting. Elements beyond Kr have scalar-relativistic core potentials, and lighter ones no relativity.", "search": "The learned potential OrbMol-v2 searched each molecule's shapes, conformers and spins. It sought the path from random guesses with the bonds half made, and by drawing the free molecules together, and followed each saddle down on both sides. Isomers of one complex are taken to interconvert freely.", "structures": "The lowest few forms of each molecule and the lowest path's saddles were relaxed in ωB97X-D3(BJ), in def2-TZVP with def2-SVP on C and H. So were that path's intermediates, and the reactants' complex and the deepest one where the potential binds them by over 34 kJ/mol, in one whole spin. That functional also gave the harmonic vibrations (by finite differences), the dipoles, the Mayer bond orders and the Hirshfeld charges, whose free atoms are spherical, spin-restricted Hartree–Fock ones.", "energies": "Single points on those structures in def2-TZVPD, with no counterpoise correction. ωB97M-V is the main method, and each molecule has the spin that is lowest in it. Open shells are unrestricted, and so is a singlet saddle, pair's complex or molecule with a partly filled d shell, where ωB97X-D3(BJ) finds that lower. Those states were tested for stability only in that functional, from which the others start. The d⁰ molecules of Cr, Ru and Os were tested too, unless a doubt says otherwise, but are taken as open shells only where all four functionals prefer that by 8 kJ/mol or more, since exact exchange favours it. Other singlet molecules are restricted and untested. r²SCAN has no exact exchange, and usually puts barriers too low. Spin–orbit coupling is left out, but for the levels of free O, OH and halogen atoms, which are from separate first-order PBE0 runs in our DFT code.", "thermal_terms": "Ideal gases at 1 bar, of rigid rotors with unscaled harmonic vibrations, each in one conformer. The entropy of modes under about 100 cm⁻¹ is damped by Grimme's formula. All the methods share these terms.", "rates": "Transition-state theory from the free reactants over each saddle, with Eckart's tunnelling. That is in series with their meeting, as hard spheres 5 Å across, and with the products' parting, by detailed balance with such a meeting (or for a single product, with its falling apart at kT/h). They're forward rates, in the limit of high pressure, with any complex in a steady state. An error of 10 kJ/mol changes one eightfold at 300 °C. The shared entropies' error can be tenfold too, and isn't in the spread."}, "known_errors": ["Against measurements on small molecules, ωB97M-V missed three of our five marks. Its reaction enthalpies are off by 7 kJ/mol on average (8%) in 27 cases with no transition metal, which passed, and by 20 (24%) in 14 with one, which missed. Its 16 rates of abstraction are off threefold on average, which passed. Its 12 other rates are off twentyfold, and their changes between like cases by 106%, which missed. The worst are its only two of transition metals: Ti(NMe2)4 with NH3 is ten million times too slow, for no known reason, and Fe(CO)4 with H2, which changes spin, 20,000 times too fast. Its 20 activation energies are off by 7 kJ/mol (42%), which missed. In that order CCSD(T), which lacks that Ti case, is off by 6%, 16%, elevenfold, eightfold and 21%. Four more cases have no calculated rate. Nearly all the rates are of silanes and germanes, and none is of Mo, W, Ru, Rh or Ir, nor of an exchange between centres, a silylation, an addition to an oxo or a transfer of O.", "In 47 random cases with a rate, most of them small, a separate search from other random starts gave one over ten times higher in 1 (2%), by 300,000 times, and over ten times lower in 2.", "DFT refines only the potential's lowest saddle for a stage, unless that fails. "], "molecules": {"Sc(acac)3": {"spin": "singlet", "reacting_bonds": ["Sc–O 2.09 Å, order 0.46; summed over that group's 2 donor atoms, 0.92"], "charges_e": ["Sc +0.54"], "dipole_D": 0.1, "symmetry_number": 6}, "BH3": {"spin": "singlet", "reacting_bonds": ["B–H 1.20 Å, order 0.98"], "charges_e": ["B +0.18"], "dipole_D": 0.0, "symmetry_number": 6}, "ScH(acac)2": {"spin": "singlet", "reacting_bonds": ["Sc–H 1.82 Å, order 0.94"], "charges_e": ["Sc +0.52"], "dipole_D": 3.79, "symmetry_number": 2}, "BH2OC(CH3)(CHC(CH3)(O))": {"spin": "singlet", "reacting_bonds": ["B–O 1.53 Å, order 0.79; summed over that group's 2 donor atoms, 1.58"], "charges_e": ["B +0.06"], "dipole_D": 5.1, "symmetry_number": 1}}, "reaction_enthalpy_at_298_K_kJ_mol": {"ωB97M-V": 72.0, "PW6B95-D3(BJ)": 65.5, "PBE0-D3(BJ)": 63.7, "r²SCAN-D4": 73.6, "range": "9.9 kJ/mol, 14% of their mean size", "signs": "agree"}, "of_which_zero_point_kJ_mol": 9.7, "reaction_entropy_at_298_K_J_mol_K": 25.6, "ωB97M-V_reaction_free_energy_at_1_bar_kJ_mol": {"100 °C": 61.8, "200 °C": 58.4, "300 °C": 55.0, "400 °C": 51.6}, "paths": [{"whole_spin": "singlet", "tries": 208, "path": "The lowest found. A lower one may exist.", "stages": [{"no_barrier": "On the potential the free reactants can fall together into an intermediate with both the old and the new bonds with no barrier. ωB97X-D3(BJ) single points at 26 places on that approach, from +7 to -101 kJ/mol over those molecules in their lowest spins, show none over 4 kJ/mol, though one between two of them wouldn't show, and that functional and basis tend to bind more than ωB97M-V does."}, {"saddle_between": "an intermediate with both the old and the new bonds and the products' complex, by descents on the potential, whose saddle is like this one", "imaginary_mode_cm-1": "517i", "enthalpy_over_the_free_reactants_at_298_K_kJ_mol": {"ωB97M-V": 93.8, "PW6B95-D3(BJ)": 90.0, "PBE0-D3(BJ)": 88.0, "r²SCAN-D4": 93.5, "range": "5.8 kJ/mol, 6% of their mean size", "signs": "agree"}, "of_which_zero_point_kJ_mol": 10.6, "entropy_at_298_K_J_mol_K": -160.9, "parting": ["Sc–O 2.31 Å, order 0.18", "B–H 1.97 Å, order 0.26"], "forming": ["Sc–H 1.87 Å, order 0.72", "B–O 1.50 Å, order 0.68; summed over that group's 2 donor atoms, 1.06"], "other_bonds_between_the_two": ["Sc–B 2.91 Å, order 0.15"], "charge_on_the_first_reactants_atoms_e": 0.26, "structure_Å": "Sc 0.00 0.00 0.00; C 2.38 3.04 -2.16; H 3.14 3.21 -1.38; H 2.17 3.98 -2.68; H 2.80 2.31 -2.87; C 1.15 2.44 -1.52; O 1.33 1.36 -0.88; C -0.09 3.08 -1.65; H -0.14 4.02 -2.22; C -1.28 2.58 -1.09; C -2.57 3.33 -1.26; H -3.28 2.69 -1.80; H -3.00 3.53 -0.27; H -2.45 4.28 -1.81; O -1.34 1.51 -0.41; C 3.54 -0.54 0.30; H 3.10 0.03 1.13; H 3.40 0.07 -0.60; H 4.62 -0.70 0.48; C 2.83 -1.85 0.14; O 1.50 -1.75 0.05; C 3.47 -3.05 0.11; H 4.56 -3.06 0.20; C 2.75 -4.30 0.13; C 3.52 -5.57 0.37; H 4.11 -5.49 1.30; H 2.83 -6.42 0.44; H 4.23 -5.73 -0.46; O 1.52 -4.34 -0.01; C -2.33 -2.61 2.62; H -2.23 -3.01 3.63; H -2.25 -3.43 1.89; H -3.33 -2.16 2.48; C -1.28 -1.58 2.29; O -1.40 -1.01 1.16; C -0.25 -1.30 3.21; H -0.26 -1.82 4.17; C 0.73 -0.33 2.99; C 1.72 0.00 4.08; H 1.53 -0.56 5.00; H 2.74 -0.21 3.72; H 1.67 1.08 4.29; O 0.87 0.33 1.90; B 0.71 -2.71 -0.79; H -0.37 -3.00 -0.39; H -0.15 -1.09 -1.51; H 1.14 -2.94 -1.88"}], "lowest_complexes_found": [{"what": "an intermediate with both the old and the new bonds", "enthalpy_over_the_free_reactants_at_298_K_kJ_mol": {"ωB97M-V": -88.9, "PW6B95-D3(BJ)": -97.3, "PBE0-D3(BJ)": -95.6, "r²SCAN-D4": -96.4, "range": "8.4 kJ/mol, 9% of their mean size", "signs": "agree"}, "entropy_at_298_K_J_mol_K": -157.6, "parting": ["Sc–O 2.15 Å, order 0.39; summed over that group's 2 donor atoms, 0.62", "B–H 1.23 Å, order 0.78"], "forming": ["Sc–H 2.22 Å, order 0.22", "B–O 1.56 Å, order 0.56"], "other_bonds_between_the_two": ["Sc–B 2.80 Å, order 0.14"], "charge_on_the_first_reactants_atoms_e": 0.29}, {"what": "the reactants' complex", "enthalpy_over_the_free_reactants_at_298_K_kJ_mol": {"ωB97M-V": -70.1, "PW6B95-D3(BJ)": -65.3, "PBE0-D3(BJ)": -75.4, "r²SCAN-D4": -71.3, "range": "10.1 kJ/mol, 14% of their mean size", "signs": "agree"}, "entropy_at_298_K_J_mol_K": -143.9, "parting": ["Sc–O 2.13 Å, order 0.39; summed over that group's 2 donor atoms, 0.79", "B–H 1.21 Å, order 0.97"], "forming": ["Sc–H 3.67 Å, order 0.00", "B–O 3.23 Å, order 0.02"], "other_bonds_between_the_two": ["C–B 1.81 Å, order 0.59"], "charge_on_the_first_reactants_atoms_e": 0.39}]}], "rates": {"°C": [100, 200, 300, 400], "log10_rate_constant_cm3_per_molecule_and_s": {"ωB97M-V": [-27.9, -25.0, -23.1, -21.7], "PW6B95-D3(BJ)": [-27.4, -24.6, -22.8, -21.4], "PBE0-D3(BJ)": [-27.1, -24.4, -22.6, -21.3], "r²SCAN-D4": [-27.9, -25.0, -23.1, -21.7], "range": [0.8, 0.6, 0.5, 0.4]}, "ωB97M-V_log10_chance_per_collision": [-18.7, -15.8, -14.0, -12.6], "ωB97M-V_limited_at_300_°C_by": "a saddle", "ωB97M-V_tunnelling_factor_at_the_highest_saddle": [1.2, 1.1, 1.1, 1.1]}, "run_times": ["search over shapes, conformers and spins, with the learned potential OrbMol-v2, 2 runs (30 to 43 atoms): 130 to 244 s each on 16 vCPUs (AMD EPYC).", "ωB97X-D3(BJ) relaxations and vibrations, and single points in four functionals, in PySCF (43 atoms): 12,445 s on 32 vCPUs (AMD EPYC).", "search over shapes, conformers and spins, with the learned potential OrbMol-v2, 2 runs (4 to 17 atoms): 12 to 53 s each on 4 vCPUs (AMD EPYC, Intel Xeon).", "ωB97X-D3(BJ) relaxations and vibrations, and single points in four functionals, in PySCF (4 atoms): 14 s on 4 vCPUs (AMD EPYC).", "ωB97X-D3(BJ) relaxations and vibrations, and single points in four functionals, in PySCF (30 atoms): 4,262 s on 16 vCPUs (AMD EPYC).", "ωB97X-D3(BJ) relaxations and vibrations, and single points in four functionals, in PySCF (17 atoms): 438 s on 8 vCPUs (AMD EPYC).", "search for a reaction's path, with the learned potential OrbMol-v2 (47 atoms): 5,044 s on 16 vCPUs (AMD EPYC).", "ωB97X-D3(BJ) single points along a path, in PySCF (47 atoms): 2,503 s on 32 vCPUs (AMD EPYC).", "ωB97X-D3(BJ) saddle search and vibrations, and single points in four functionals, in PySCF (47 atoms): 21,861 s on 32 vCPUs (Intel Xeon).", "ωB97X-D3(BJ) relaxation of a complex, its vibrations, and single points in four functionals, in PySCF, 2 runs (47 atoms): 16,020 to 25,319 s each on 32 vCPUs (AMD EPYC).", "search for a reaction's path, with the learned potential OrbMol-v2 (47 atoms): 2,219 s on 32 vCPUs (AMD EPYC)."]}